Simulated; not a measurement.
{"formula": "Pb3Si2B6O16", "space_group": "P-1", "property": "effective masses", "method": {"name": "r²SCAN without spin–orbit coupling or phonons, as the bare bands' conductivity masses, averaged over each edge's carriers at 300 K", "program": "The DFT code and BoltzTraP2 26.3.1"}, "notes": ["A carrier's mass is the harmonic mean over directions.", "The distance to the next band is the least at one k-point, among the states within 0.1 eV of the edge.", "Spin–orbit coupling on its heavy atoms can change the masses markedly.", "Coordinates of k are in the reciprocal axes of the conventional cell.", "The remaining notes are on the crystal's structure and ground state.", "The gap in r²SCAN is typically 20 to 30% too narrow, by our tests.", "With spin–orbit coupling a gap in r²SCAN is usually too narrow, so it needn't be nearer the real one than the gap without."], "caution": "Some of these results are doubtful; see the notes after them.", "structure": {"cell": {"a": 4.968, "b": 7.397, "c": 8.394, "alpha": 77.52, "beta": 77.97, "gamma": 88.74}, "sites": [["Pb", "1a", 0, 0, 0], ["Pb", "2i", 0.0804, 0.582, 0.7551], ["Si", "2i", 0.2851, 0.1853, 0.5566], ["B", "2i", 0.2835, 0.7483, 0.3035], ["B", "2i", 0.4681, 0.0859, 0.2508], ["B", "2i", 0.4706, 0.3104, 0.9686], ["O", "2i", 0.0121, 0.2938, 0.6232], ["O", "2i", 0.1946, 0.3309, 0.9884], ["O", "2i", 0.2794, 0.1789, 0.3652], ["O", "2i", 0.2894, 0.9812, 0.678], ["O", "2i", 0.3351, 0.9373, 0.2056], ["O", "2i", 0.3549, 0.6192, 0.1849], ["O", "2i", 0.4074, 0.7774, 0.9033], ["O", "2i", 0.4417, 0.7047, 0.4341]], "relaxed_in": "r²SCAN", "starting_structure": "a guess, made by putting other elements into another crystal's structure, and relaxing or resizing it with learned potentials"}, "values": {"electron_mass_mₑ": 1.1, "electron_masses_by_direction_mₑ": {"at 16° from [11−1]": 0.75, "at 11° from [111]": 1.2, "at 12° from [1−10]": 1.5}, "electron_density_of_states_mass_mₑ": 1.1, "effective_density_of_conduction_states_at_300_K_per_cm3": 2.9e+19, "conduction_bottom_at": "zone-boundary point k = (0, 0.5, 0.5)", "distance_to_the_next_conduction_band_eV": 0.81, "hole_mass_mₑ": 3.9, "hole_masses_by_direction_mₑ": {"at 6° from a": 2.0, "at 8° from b": 4.9, "at 5° from the normal to the ab plane": 15}, "hole_density_of_states_mass_mₑ": 5.5, "effective_density_of_valence_states_at_300_K_per_cm3": 3.3e+20, "valence_top_at": "near k = (−0.04, 0.45, 0.15)", "distance_to_the_next_valence_band_eV": 0.15}, "ground_state": {"method": "r²SCAN", "program": "dft", "energy_above_hull_meV_per_atom": 2, "magnetic_order": "none"}, "notes_on_the_results": {"notes": ["The valence band comes within 0.02 eV of its top at the zone-boundary point k = (0, 0.5, 0.5) too."], "on_the_method": {"known_error": "We have no test on bands as narrow as its holes', whose masses depend strongly on the functional, and whose real carriers often hop as small polarons."}}, "run_times": {"this_property": ["r²SCAN single point with band energies, 5 runs (27 atoms, 36 k-points): from 18 s (bands at 320 k-points) to 39 s (bands at 274 k-points) on 16 vCPUs, summing to 2.0 min.", "r²SCAN single point with band energies (27 atoms, 36 k-points, bands at 1 k-point): 12 s on 4 vCPUs (Intel Xeon).", "BoltzTraP2, band interpolation and Boltzmann transport (27 atoms, 4 bands, 597 irreducible k-points): 7 s on 4 vCPUs (AMD EPYC).", "Together these used 33 vCPU-minutes."]}}